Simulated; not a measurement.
{"series": "Pairs of W on a site of Hf with a defect between the sites in polar Hf0.5Zr0.5O2 with its cations ordered, at the charge -1", "what_changes": "the partner", "about": "These values are gathered from the members' own records, and the series may have further members that aren't given here. A pair of members is compared in the methods that have both. The methods disagree on it if two put it in opposite orders, each by more than any stated margin, and it's otherwise too close to tell if one is within that margin. Signs are counted likewise. A percentage is null where the mean size is within the margin. Agreement between methods doesn't show that they're right.", "quantities": [{"quantity": "the relaxation volume with the Fermi level tied to the valence band's edge, in Å³", "methods_and_checks": ["Plane-wave PAW DFT, from supercells' stresses, with each method on its own lattice. Against measurements, and as a share of their mean size, HSE06 missed the volumes of 12 dopants in Si, Ge, GaAs and diamond by 20% on average, the pressure shifts of 16 levels in Si, Ge, GaAs and InP by 19%, and the traceless dipoles of 6 defects in Si and diamond by 26%, with every clear sign right. Most of those levels' shifts are largely the band's own. No other host was checked, and so no oxide or nitride."], "members": [{"member": "an interstitial H", "HSE06": 3.1, "DD-r²SCAN": 3.2, "r²SCAN": 3.3}, {"member": "an interstitial O", "HSE06": 4.7, "DD-r²SCAN": 4.8, "r²SCAN": 5.1}], "agreement": {"margin": 0.7, "all methods": {"on_each_member's_sign": {"agree": 2, "disagree": 0}, "on_each_pair's_order": {"agree": 1, "disagree": 0}}, "DD-r²SCAN against HSE06": {"on_each_member's_sign": {"agree": 2, "disagree": 0}, "on_each_pair's_order": {"agree": 1, "disagree": 0}, "mean_difference": 0.1, "mean_absolute_difference_as_percent_of_the_mean_size": 2.6, "mean_absolute_difference_in_changes_between_members_as_percent_of_their_mean_size": 0.0}, "r²SCAN against HSE06": {"on_each_member's_sign": {"agree": 2, "disagree": 0}, "on_each_pair's_order": {"agree": 1, "disagree": 0}, "mean_difference": 0.3, "mean_absolute_difference_as_percent_of_the_mean_size": 7.7, "mean_absolute_difference_in_changes_between_members_as_percent_of_their_mean_size": 12.5}}}]}